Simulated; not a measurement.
{"formula": "Ba3Sr2Ti5O15", "space_group": "C2/m", "property": "each d shell's own U and V, and the gap and moments with them", "method": {"name": "linear response for U and V, starting from the crystal as relaxed in r²SCAN", "program": "dft", "settings": {"element": "Ti"}, "run_in": "PBEsol+U+V", "as_run": ["The DFT code calculated U and V by linear response in PBEsol, without spin and with no atom moved, and repeated that until they were self-consistent."], "by_quantity": ["band gap: PBEsol with its own U and V"], "in_general": "U, the repulsion within a d shell, and V, that with the ligands' p shells, come from their occupations' response to shifted levels, self-consistently in PBEsol, on the ground state's structure and magnetic order. A U belongs to its functional and orbitals, here the 2+ ions'. Gaps missed measured ones by 0.7 eV on average. A 3d oxide's valence top can be falsely O p, as in LiCoO₂. The DFT code calculates the states, their responses and each U and V. Our own scripts take means, gaps and orbitals' shares from its outputs, and the middle of any V that it gives only as a range.", "caveats": ["U and V are calculated, but the orbitals on which they act were chosen here partly for giving gaps nearer to some measured ones, perhaps including this crystal's.", "The real crystal has Ba and Sr at random. This is an ordered model of it, in a supercell of five formula units, which isn't cubic."]}, "notes": ["The DFT code calculated U and V by linear response in PBEsol, without spin and with no atom moved, and repeated that until they were self-consistent."], "structure": {"cell": {"a": 16.79, "b": 5.602, "c": 6.861, "beta": 105.8}, "sites": [["Ba", "2a", 0, 0, 0], ["Ba", "4i", 0.4002, 0, 0.6016], ["Sr", "4i", 0.1997, 0, 0.8006], ["Ti", "2c", 0, 0, 0.5], ["Ti", "4i", 0.2011, 0, 0.2999], ["Ti", "4i", 0.3978, 0, 0.0995], ["O", "2b", 0, 0.5, 0], ["O", "4f", 0.25, 0.25, 0.5], ["O", "4i", 0.1006, 0, 0.3996], ["O", "4i", 0.2994, 0, 0.1989], ["O", "8j", 0.0523, 0.2475, 0.7002], ["O", "8j", 0.1533, 0.2504, 0.0971]], "relaxed_in": "r²SCAN", "starting_structure": "a guess, made by putting Sr on some of the Ba sites of a supercell of BaTiO3"}, "values": {"mean_U_by_linear_response_in_eV": 6.15, "mean_V_to_the_ligands_by_linear_response_in_eV": 1.45, "band_gap_by_PBEsol+U+V_in_eV": 3.05, "largest_moment_of_an_atom_by_PBEsol+U+V_in_μB": 0, "d_share_of_the_valence-band_top_by_PBEsol+U+V_in_%": 0}, "notes_on_the_results": {"notes": ["U: Ti1 6.15, Ti2 6.16 and Ti3 6.15 eV. V: Ti–O 1.48 eV at 1.95 Å and 1.41 eV at 2.01 Å, with 1.43 to 1.47 eV at lengths between.", "Raising the d levels of one Ti atom drives electrons out of its shell at 0.345 per eV with the potential held, and at 0.124 once the other electrons have responded, on average over the Ti atoms. U is roughly the difference of those two rates' reciprocals.", "Occupations of the natural d orbitals, out of 1: Ti1, 1.99 electrons, 0.27 × 2, 0.15 × 3 of each spin; Ti2, 1.99 electrons, 0.27 × 2, 0.15 × 3 of each spin; Ti3, 1.99 electrons, 0.27 × 2, 0.15 × 3 of each spin.", "Band gap: U and V give 3.05 eV, the same U alone gives 2.63 eV, and plain PBEsol gives 1.77 eV.", "Within 0.3 eV of the k-mesh's band edges, the valence band is 98% O p, and the conduction band 97% Ti d. Here d is counted on the 2+ ions' orbitals."]}, "run_times": {"this_calculation": ["PBEsol+U+V self-consistent Hubbard parameters by DFPT with ground states and bands (25 atoms, 2×2×2 k-mesh, 4-point q-mesh): 7.7 min on 16 vCPUs (AMD EPYC)."]}}